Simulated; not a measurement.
{"formula": "Nb9Pt4Ga", "space_group": "I4/mcm", "property": "orbital make-up of the electronic states", "method": {"name": "r²SCAN, with Löwdin's projections of the states", "program": "our DFT code", "known_error": "In our tests on 61 crystals, our DFT code and VASP agreed within 0.05 eV on a centre and 1 point on a share nine times in ten, but another choice of orbitals often changes a share by 10 to 60% of itself, and typically moves a centre by 0.1 eV, or by 0.3 for an early metal's d and 0.7 for a metal's p."}, "notes": ["Our DFT code projects the states on free atoms' orbitals, made orthogonal by Löwdin's method, and our own script averages over energy, so counts and shares are approximate.", "A shell's centre is the mean energy of the middle 80% of its filled states, over all its element's atoms, and its marks are the means around their 10% and 90% points. Its count includes its share of the bonds, so a formally empty shell has one too.", "Energies are from the Fermi level, and states are counted down to −12 eV, or −17 for Nb 4d, Ga 4s and Ga 4p. A shell may have gaps between its marks, so its centre is a mean and needn't be a level. Weight in a distant band can pull a mark far out, and the centre too.", "Densities of states are of both spins, and are converged to about 5%, except beside narrow peaks and in dips. Those at the Fermi level are averaged over about 0.1 eV, so beside a steep edge they take in its tail.", "The rest of the states lies in shells that aren't named, such as most elements' outer s, or in no orbital, as between the atoms. Most metals' empty p shells aren't projected on, so their neighbours' counts and shares take in part of that weight.", "These states are calculated without spin–orbit coupling, which would split Pt 5d."], "values": {"filled_shells": {"Nb 4d": {"electrons_per_atom": 4.2, "centre_eV": -2.19, "lower_mark_eV": -5.2, "upper_mark_eV": -0.5}, "Pt 5d": {"electrons_per_atom": 8.7, "centre_eV": -4.44, "lower_mark_eV": -6.2, "upper_mark_eV": -2.0}, "Ga 4s": {"electrons_per_atom": 1.0, "centre_eV": -7.13, "lower_mark_eV": -9.1, "upper_mark_eV": -3.5}, "Ga 4p": {"electrons_per_atom": 2.4, "centre_eV": -2.92, "lower_mark_eV": -6.5, "upper_mark_eV": -1.0}}, "states_at_the_fermi_level_per_eV_per_atom": 0.73, "mean_states_per_eV_per_atom_in_ranges_from_the_fermi_level": {"−1.5 to 0 eV": 0.9, "−0.3 to 0 eV": 0.57, "0 to 0.3 eV": 0.8, "0 to 1.5 eV": 0.76}, "shares_at_the_fermi_level_percent": {"Nb 4d": 76, "Pt 5d": 13, "Ga 4p": 1, "the rest": 10}, "states_at_the_fermi_level_per_eV_per_atom_of_its_element": {"Nb 4d": 0.87, "Pt 5d": 0.33, "Ga 4s": 0.013, "Ga 4p": 0.096}}, "structure": {"cell": {"a": 13.507, "c": 5.211}, "sites": [["Nb", "4b", 0, 0.5, 0.25], ["Nb", "16k", 0.0686, 0.2913, 0], ["Nb", "16k", 0.0807, 0.8382, 0], ["Pt", "8e", 0.25, 0.25, 0.25], ["Pt", "8h", 0.126, 0.626, 0], ["Ga", "4a", 0, 0, 0.25]], "relaxed_in": "r²SCAN", "starting_structure": "a guess, made by putting other elements into another crystal's structure, and relaxing or resizing it with learned potentials"}, "ground_state": {"method": "r²SCAN", "program": "our DFT code", "energy_above_hull_meV_per_atom": 14, "magnetic_order": "none"}, "notes_on_the_results": {"notes": ["Within 1.5 eV of the Fermi level the density of states, per eV and atom and averaged over about 0.1 eV, is highest (1.11) at −0.90 eV. Within 1.5 eV of the Fermi level it is lowest (0.53) at −0.15 eV."]}, "run_times": {"this_property": ["Our DFT code, r²SCAN single point with density of states (28 atoms, 7×7×7 k-mesh, 14×14×14 k-mesh for the density of states): 6.0 min on 16 vCPUs (Intel Xeon)."]}}